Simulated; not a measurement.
{"formula": "BaReF8", "space_group": "P4/nmm", "property": "magnetic ground state among collinear orders", "method": {"name": "r²SCAN", "program": "dft", "known_error": "On insulators without a U in our tests, it told rightly whether a magnet has a net moment or is an antiferromagnet in 124 of 135, missed measured ordered moments by 0.4 μB on average, and gave an order to 9 of 22 that really have none. Its competing phases and elements may have used any of our builds. Put on one zero, their energies agreed within 0.13 meV per atom in nine of ten, but about one magnetic run in fifty ended in another state."}, "notes": ["The moments are spins alone, and a site's is that within a sphere whose radius is about 0.4 of its atom's shortest bond. That holds only a third to three quarters of a 4d or 5d ion's spin.", "The values with spin–orbit coupling rest on a further run, with no atom moved and the spins started along c. All the others leave it out.", "The magnetic orders were compared without spin–orbit coupling, which is strong on Re, and can change which is lowest."], "caution": "Some of these results are doubtful; see the notes after them.", "values": {"magnetic_order": "antiferromagnetic", "kind_of_order_is_decided_in_this_method": true, "net_moment_μB_per_formula_unit": 0.0, "site_moments_μB": {"Re": [0.49, -0.49]}, "with_spin_orbit": {"sizes_of_spin_moments_μB": {"Re": 0.48}}, "without_it_on_the_same_k_points": {"sizes_of_spin_moments_μB": {"Re": 0.49}}, "list_of_orders": [{"order": "the ground state's order (spins opposed in all of the Re–Re pairs at 4.91 Å, none at 5.22 Å and none at 7.25 Å)", "energy_meV_per_magnetic_atom": -1.6}, {"order": "spins opposed in all of the Re–Re pairs at 4.91 Å, half at 5.22 Å and all at 7.25 Å", "energy_meV_per_magnetic_atom": -1.4}, {"order": "spins opposed in all of the Re–Re pairs at 4.91 Å, half at 5.22 Å and half at 7.25 Å", "energy_meV_per_magnetic_atom": -1.3}, {"order": "spins opposed in all of the Re–Re pairs at 4.91 Å, all at 5.22 Å and none at 7.25 Å", "energy_meV_per_magnetic_atom": -1.1}, {"order": "parallel spins", "energy_meV_per_magnetic_atom": 0}]}, "structure": {"origin_choice": 2, "cell": {"a": 7.249, "c": 4.915}, "sites": [["Ba", "2a", 0.75, 0.25, 0], ["Re", "2c", 0.25, 0.25, 0.397], ["F", "8i", 0.25, 0.0219, 0.5968], ["F", "8j", 0.0911, 0.0911, 0.1796]], "relaxed_in": "r²SCAN", "starting_structure": "a guess, made by putting other elements into another crystal's structure, and relaxing or resizing it with learned potentials"}, "ground_state": {"method": "r²SCAN", "program": "dft", "energy_above_hull_meV_per_atom": 0}, "notes_on_the_results": {"notes": ["By their coarse meshes of k-points, the list's energies can be several meV off.", "Spins are opposed in all of the Re–Re pairs at 4.91 Å and in none at 5.22 Å. The spins form (001) layers 1.0 to 3.9 Å apart, two up and two down.", "This is the lowest state found from nine collinear starts. The list's distances and energies, per Re, are from rougher runs with fewer k-points, on the structure relaxed from parallel spins. With the full k-points, and relaxed only where that promised a gain, this state lies 1.6 meV per Re below parallel spins. Relaxing this order promised next to no gain, so its structure is the one to which the parallel start relaxed. The list leaves out further states, from +0.2 up.", "Without a U, the gap in r²SCAN of a compound with moments on an open d shell can be several times too narrow."]}}